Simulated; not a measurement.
{"series": "Thermal ALD on RuAl(100) with Al(CH3CH(CH2)CH3)3", "what_changes": "the metal's precursor", "about": "These values are gathered from the members' own records, and the series may have further members that aren't given here. A pair of members is compared in the methods that have both. The methods disagree on it if two put it in opposite orders, each by more than any stated margin, and it's otherwise too close to tell if one is within that margin. Signs are counted likewise. A percentage is null where the mean size is within the margin. Agreement between methods doesn't show that they're right.", "quantities": [{"quantity": "the lowest temperature at which the precursor by itself goes on depositing its metal, or a carbide, nitride, oxide or phosphide of it, in K", "methods_and_checks": ["Our own mean-field simulations of thermal ALD on one face of the film, every 25 °C from 50 to 650 °C, with rate constants from plane-wave DFT: rev-vdW-DF2's structures and vibrations, and each functional's single points. Doses are 10 Pa of the precursor for 2 s and 100 Pa of each co-reactant for 10 s. optB88-vdW is close kin to rev-vdW-DF2, and RPBE has no dispersion, which can give a molecule a false barrier to landing. The model has only the film's own surface and buries free carbon only where a quantity says so, so it can miss the decomposition that ends a real window. It assumes that by-products never return, so that an uphill cycle can run, that a dose of Si or B limits itself, and that just one layer of a compound film can react in a cycle, and mixes freely. It also assumes that H and a co-reactant's own species don't crowd the precursor's, though in DFT's layers they do. Many windows rest on that, so a note gives rev-vdW-DF2's value with shared crowding where it differs. Each cycle has its own list of steps, whose choice can change a carbon-bearing precursor's growth hundreds of times, and decide whether there is any. A full layer can jam, since a step's products need their whole size in it, which can give a false lack of growth. Growth can be very sensitive to those sizes: making one residue 7% smaller cut one cycle's a hundredfold, and giving fragments that differ only in H their own sizes, in place of one, moved some onsets by over 200 K, in several functionals alike. Growth counts as the film's where it's near its composition, the precursor doesn't go on depositing with its residues, and no one foreign solid stays favoured, with over one atom a nm² of its foreign elements on the face, through all the doses (in unlimited growth, the precursor's) of the last cycle, or of most of the last ones where they swing. One usually is after some dose, so a real film may be impure. Growth doesn't count as self-limited where a longer dose of the precursor, or of a co-reactant with Al or Zn, was found to raise the deposit steeply, to several layers. All four functionals put every checked deposition from a halide, a carbonyl or RuO4 too far uphill, by about half of its enthalpy's mean size, so a lack of growth, or etching, may be false even where they agree. This model missed our pass mark against published processes (70% of each outcome right, and temperatures within 50 K, better than guessing their median and 75% in order). So did an earlier version, whose cases guided its changes. It ran at its own doses, on flat faces, and is fitted to no case, but wasn't built blind to any. Growth counted, self-limited or not, at any temperature that the paper tried, unless one foreign solid stayed favoured. The figures are rev-vdW-DF2's. Its new cases are too few for a pass. Of 6 processes that grew the metal, it grew it in 3, but all of those are just old cases with one more dose. In 6 that grew an oxide or a nitride, it grew no metal, but nothing else either. For 7 precursors, its temperatures of decomposition were a mean 219 K from the published ones (42% of the absolute temperature; +162 K with its sign), or 120 K (23%; +40 K) if their carbon can become graphite, against 85 K for guessing their median. Many of the published ones are only upper bounds, and one is disputed. On the old cases, which are no test of the changes, it grew the metal in 19 of the 24 that did (RPBE in 4, and rev-vdW-DF2 in 2 if every adsorbate crowds every other), and wrongly in 3 of the 11 that didn't. It was off by 78 K (16%; +58 K) in 18 lowest reported temperatures of growth, against 47 K for guessing, and by 267 K (50%; +255 K) in 8 of decomposition, or 126 K (24%; +37 K) with graphite, against 86 K. Temperatures outside 50 to 650 °C count as those ends, and without graphite 9 of the 15 precursors didn't decompose below 650 °C. Most of the processes that grew the metal burn the ligands of Ru, Rh or Ir, and none confirms the model's growth from a chloride, or of a silicide or an aluminide. The model also missed our pass mark on published processes for Co, Cu, Ni, Pt, W and four nitrides, with no silicide or aluminide among them. They were listed beforehand, but the model was then changed after runs on closely related cycles, and a few weren't calculated. In rev-vdW-DF2 it grew the metal in 13 of 15 that did (7 if every adsorbate crowds every other, and 4 in RPBE), though two of those were only a Cu precursor's own decomposition. The count stayed at 13 until more of nitrogen's steps were added, which made it 14, but that came after these results had been seen, so the gain is no test. It grew the metal in just 2 of 12 more that had been set aside as poorer tests. It grew a conducting nitride in 2 of 10 that did, and only from 450 °C. Of 28 that gave an oxide, another nitride or nothing, it wrongly grew the conductor in 11 (4 with that crowding), and nothing in 14. With O₂ or O₃ as the only co-reactant, all 12 processes of Co, Cu, Ni and W really gave oxides, but it gave the metal in 7. It was off by a mean 122 K (23% of the absolute temperature; +89 K with its sign) in 11 lowest reported temperatures of growth, most of all on the nitrides, against 79 K for guessing their median. In 11 temperatures of decomposition, many only bounds and none on Cu or Ni, it was off by 264 K (51%; +264 K), or 135 K (26%; +84 K) with graphite, against 66 K. Those figures count as 650 °C the 2 that didn't grow below that, and the 7 that didn't decompose (1 with graphite)."], "members": [{"member": "Ru(C6H6)(chd)", "note": "No temperature can be given in r²SCAN+rVV10 and RPBE. Any metal from the precursor by itself grows at this compound face's rates, though it would soon cover the face, so such growth may be false. The precursor's carbon has no sink in the model's main runs, so any that stays shuts the face, and limits the growth by assumption. A lack of deposition by the precursor alone, or a window's upper end, is therefore no sign that it's stable. In the other limit, if its carbon can also become graphite with no barrier, which may be too easy, the precursor alone first goes on depositing at 475 °C in rev-vdW-DF2. Only bare C atoms and chains become graphite, so any other fragments can jam the face, and delay that by over 100 K.", "rev-vdW-DF2": 873.0, "optB88-vdW": 848.0}, {"member": "Ru(CO)5", "note": "Any metal from the precursor by itself grows at this compound face's rates, though it would soon cover the face, so such growth may be false. The precursor's carbon has no sink in the model's main runs, so any that stays shuts the face, and limits the growth by assumption. A lack of deposition by the precursor alone, or a window's upper end, is therefore no sign that it's stable. In the other limit, if its carbon can also become graphite with no barrier, which may be too easy, the precursor alone first goes on depositing at 425 °C in rev-vdW-DF2. Only bare C atoms and chains become graphite, so any other fragments can jam the face, and delay that by over 100 K.", "rev-vdW-DF2": 698.0, "r²SCAN+rVV10": 773.0, "optB88-vdW": 698.0, "RPBE": 798.0}, {"member": "Ru(EtCp)2", "note": "No temperature can be given in rev-vdW-DF2, r²SCAN+rVV10, optB88-vdW and RPBE. Its outcome depends on steps whose tops weren't found. The precursor's carbon has no sink in the model's main runs, so any that stays shuts the face, and limits the growth by assumption. A lack of deposition by the precursor alone, or a window's upper end, is therefore no sign that it's stable. In the other limit, if its carbon can also become graphite with no barrier, which may be too easy, the precursor alone still stops up to 650 °C in rev-vdW-DF2. Other residues, or fragments that don't reach bare C, can still shut the face, so that is no sign of stability either."}, {"member": "Ru(Me-amd)2(CO)2", "note": "No temperature can be given in RPBE. Its outcome depends on steps whose tops weren't found. Any metal from the precursor by itself grows at this compound face's rates, though it would soon cover the face, so such growth may be false. As the precursor lands, a ligand already lets go of much of its hold on the metal, so its binding includes that, and its first barriers aren't those of the whole molecule. Whether a search finds such a form is partly chance, and can make similar precursors' binding differ by over 2 eV. The precursor's carbon has no sink in the model's main runs, so any that stays shuts the face, and limits the growth by assumption. A lack of deposition by the precursor alone, or a window's upper end, is therefore no sign that it's stable. In the other limit, if its carbon can also become graphite with no barrier, which may be too easy, the precursor alone first goes on depositing at 400 °C in rev-vdW-DF2. Only bare C atoms and chains become graphite, so any other fragments can jam the face, and delay that by over 100 K.", "rev-vdW-DF2": 673.0, "r²SCAN+rVV10": 723.0, "optB88-vdW": 698.0}, {"member": "Ru(acac)2(CO)2", "note": "No temperature can be given in rev-vdW-DF2, r²SCAN+rVV10, optB88-vdW and RPBE. As the precursor lands, a ligand already lets go of much of its hold on the metal, so its binding includes that, and its first barriers aren't those of the whole molecule. Whether a search finds such a form is partly chance, and can make similar precursors' binding differ by over 2 eV. The precursor's carbon has no sink in the model's main runs, so any that stays shuts the face, and limits the growth by assumption. A lack of deposition by the precursor alone, or a window's upper end, is therefore no sign that it's stable. In the other limit, if its carbon can also become graphite with no barrier, which may be too easy, the precursor alone still stops up to 650 °C in rev-vdW-DF2. Other residues, or fragments that don't reach bare C, can still shut the face, so that is no sign of stability either."}, {"member": "Ru(acac)3", "note": "No temperature can be given in rev-vdW-DF2, r²SCAN+rVV10, optB88-vdW and RPBE. The precursor's carbon has no sink in the model's main runs, so any that stays shuts the face, and limits the growth by assumption. A lack of deposition by the precursor alone, or a window's upper end, is therefore no sign that it's stable. In the other limit, if its carbon can also become graphite with no barrier, which may be too easy, the precursor alone still stops up to 650 °C in rev-vdW-DF2. Other residues, or fragments that don't reach bare C, can still shut the face, so that is no sign of stability either. Near or below the simulated amounts of O*, DFT's layers rebuild the face or react, so their saturation is unsure, and a real face may go on reacting."}, {"member": "Ru(chd)(CO)3", "note": "No temperature can be given in RPBE. Any metal from the precursor by itself grows at this compound face's rates, though it would soon cover the face, so such growth may be false. The precursor's carbon has no sink in the model's main runs, so any that stays shuts the face, and limits the growth by assumption. A lack of deposition by the precursor alone, or a window's upper end, is therefore no sign that it's stable. In the other limit, if its carbon can also become graphite with no barrier, which may be too easy, the precursor alone first goes on depositing at 425 °C in rev-vdW-DF2. Only bare C atoms and chains become graphite, so any other fragments can jam the face, and delay that by over 100 K.", "rev-vdW-DF2": 698.0, "r²SCAN+rVV10": 773.0, "optB88-vdW": 698.0}, {"member": "Ru(dmbd)(CO)3", "note": "No temperature can be given in RPBE. Any metal from the precursor by itself grows at this compound face's rates, though it would soon cover the face, so such growth may be false. The precursor's carbon has no sink in the model's main runs, so any that stays shuts the face, and limits the growth by assumption. A lack of deposition by the precursor alone, or a window's upper end, is therefore no sign that it's stable. In the other limit, if its carbon can also become graphite with no barrier, which may be too easy, the precursor alone first goes on depositing at 425 °C in rev-vdW-DF2. Only bare C atoms and chains become graphite, so any other fragments can jam the face, and delay that by over 100 K.", "rev-vdW-DF2": 698.0, "r²SCAN+rVV10": 773.0, "optB88-vdW": 698.0}, {"member": "Ru(tmm)(CO)3", "note": "With shared crowding, 698 K. Any metal from the precursor by itself grows at this compound face's rates, though it would soon cover the face, so such growth may be false. The precursor's carbon has no sink in the model's main runs, so any that stays shuts the face, and limits the growth by assumption. A lack of deposition by the precursor alone, or a window's upper end, is therefore no sign that it's stable. In the other limit, if its carbon can also become graphite with no barrier, which may be too easy, the precursor alone first goes on depositing at 400 °C in rev-vdW-DF2. Only bare C atoms and chains become graphite, so any other fragments can jam the face, and delay that by over 100 K.", "rev-vdW-DF2": 673.0, "r²SCAN+rVV10": 698.0, "optB88-vdW": 698.0, "RPBE": 823.0}, {"member": "Ru3(CO)12", "note": "Any metal from the precursor by itself grows at this compound face's rates, though it would soon cover the face, so such growth may be false. The precursor's carbon has no sink in the model's main runs, so any that stays shuts the face, and limits the growth by assumption. A lack of deposition by the precursor alone, or a window's upper end, is therefore no sign that it's stable. In the other limit, if its carbon can also become graphite with no barrier, which may be too easy, the precursor alone first goes on depositing at 425 °C in rev-vdW-DF2. Only bare C atoms and chains become graphite, so any other fragments can jam the face, and delay that by over 100 K.", "rev-vdW-DF2": 698.0, "r²SCAN+rVV10": 773.0, "optB88-vdW": 698.0, "RPBE": 798.0}, {"member": "RuCl4", "note": "Any metal from the precursor by itself grows at this compound face's rates, though it would soon cover the face, so such growth may be false. RuCl3 (which is assumed to be as volatile as RuI3) leaves as fast as its vapour pressure in the model allows at 400 to 600 °C in rev-vdW-DF2; 350 to 600 °C in r²SCAN+rVV10; 425 to 650 °C in optB88-vdW. That rate is an upper bound, and the pressure can be several powers of ten off, so any etching, onset or end of growth there is unsure. Each functional takes free RuCl4 at its own lowest spin, with 0 unpaired electrons in rev-vdW-DF2, but 4 in r²SCAN+rVV10. On the face they all began from rev-vdW-DF2's spin, so one that favours another may bind it too weakly, by up to several tenths of an eV.", "rev-vdW-DF2": 548.0, "optB88-vdW": 548.0, "RPBE": 473.0}, {"member": "RuCp2", "note": "No temperature can be given in rev-vdW-DF2, r²SCAN+rVV10, optB88-vdW and RPBE. The precursor's carbon has no sink in the model's main runs, so any that stays shuts the face, and limits the growth by assumption. A lack of deposition by the precursor alone, or a window's upper end, is therefore no sign that it's stable. In the other limit, if its carbon can also become graphite with no barrier, which may be too easy, the precursor alone first goes on depositing at 525 °C in rev-vdW-DF2. Only bare C atoms and chains become graphite, so any other fragments can jam the face, and delay that by over 100 K."}, {"member": "RuF5", "note": "None up to 923 K in rev-vdW-DF2, r²SCAN+rVV10, optB88-vdW and RPBE. AlF or AlF3 or RuF4 (which is assumed to be as volatile as RhF4) leaves as fast as its vapour pressure in the model allows at 375 °C in rev-vdW-DF2; 175 and 475 to 525 °C in r²SCAN+rVV10; 150 to 175 and 425 °C in optB88-vdW. That rate is an upper bound, and the pressure can be several powers of ten off, so any etching, onset or end of growth there is unsure. Near or below the simulated amounts of F*, DFT's layers rebuild the face or react, so their saturation is unsure, and a real face may go on reacting."}, {"member": "RuH2(PF3)4", "note": "None up to 923 K in RPBE. With shared crowding, 698 K. Any metal from the precursor by itself grows at this compound face's rates, though it would soon cover the face, so such growth may be false. AlF3 leaves as fast as its vapour pressure in the model allows at 425 °C in optB88-vdW. That rate is an upper bound, and the pressure can be several powers of ten off, so any etching, onset or end of growth there is unsure.", "rev-vdW-DF2": 673.0, "r²SCAN+rVV10": 723.0, "optB88-vdW": 798.0}, {"member": "RuO4", "note": "None up to 923 K in rev-vdW-DF2, r²SCAN+rVV10, optB88-vdW and RPBE. Near or below the simulated amounts of O*, DFT's layers rebuild the face or react, so their saturation is unsure, and a real face may go on reacting."}, {"member": "[RuCl2(CO)3]2", "note": "Any metal from the precursor by itself grows at this compound face's rates, though it would soon cover the face, so such growth may be false. The precursor's carbon has no sink in the model's main runs, so any that stays shuts the face, and limits the growth by assumption. A lack of deposition by the precursor alone, or a window's upper end, is therefore no sign that it's stable. In the other limit, if its carbon can also become graphite with no barrier, which may be too easy, the precursor alone first goes on depositing at 475 °C in rev-vdW-DF2. Only bare C atoms and chains become graphite, so any other fragments can jam the face, and delay that by over 100 K.", "rev-vdW-DF2": 748.0, "r²SCAN+rVV10": 798.0, "optB88-vdW": 798.0, "RPBE": 848.0}]}, {"quantity": "the lowest temperature at which one dose of the precursor by itself leaves a C atom a nm² in broken ligands, in K", "methods_and_checks": ["Our own mean-field simulations of thermal ALD on one face of the film, every 25 °C from 50 to 650 °C, with rate constants from plane-wave DFT: rev-vdW-DF2's structures and vibrations, and each functional's single points. Doses are 10 Pa of the precursor for 2 s and 100 Pa of each co-reactant for 10 s. optB88-vdW is close kin to rev-vdW-DF2, and RPBE has no dispersion, which can give a molecule a false barrier to landing. The model has only the film's own surface and buries free carbon only where a quantity says so, so it can miss the decomposition that ends a real window. It assumes that by-products never return, so that an uphill cycle can run, that a dose of Si or B limits itself, and that just one layer of a compound film can react in a cycle, and mixes freely. It also assumes that H and a co-reactant's own species don't crowd the precursor's, though in DFT's layers they do. Many windows rest on that, so a note gives rev-vdW-DF2's value with shared crowding where it differs. Each cycle has its own list of steps, whose choice can change a carbon-bearing precursor's growth hundreds of times, and decide whether there is any. A full layer can jam, since a step's products need their whole size in it, which can give a false lack of growth. Growth can be very sensitive to those sizes: making one residue 7% smaller cut one cycle's a hundredfold, and giving fragments that differ only in H their own sizes, in place of one, moved some onsets by over 200 K, in several functionals alike. Growth counts as the film's where it's near its composition, the precursor doesn't go on depositing with its residues, and no one foreign solid stays favoured, with over one atom a nm² of its foreign elements on the face, through all the doses (in unlimited growth, the precursor's) of the last cycle, or of most of the last ones where they swing. One usually is after some dose, so a real film may be impure. Growth doesn't count as self-limited where a longer dose of the precursor, or of a co-reactant with Al or Zn, was found to raise the deposit steeply, to several layers. All four functionals put every checked deposition from a halide, a carbonyl or RuO4 too far uphill, by about half of its enthalpy's mean size, so a lack of growth, or etching, may be false even where they agree. This model missed our pass mark against published processes (70% of each outcome right, and temperatures within 50 K, better than guessing their median and 75% in order). So did an earlier version, whose cases guided its changes. It ran at its own doses, on flat faces, and is fitted to no case, but wasn't built blind to any. Growth counted, self-limited or not, at any temperature that the paper tried, unless one foreign solid stayed favoured. The figures are rev-vdW-DF2's. Its new cases are too few for a pass. Of 6 processes that grew the metal, it grew it in 3, but all of those are just old cases with one more dose. In 6 that grew an oxide or a nitride, it grew no metal, but nothing else either. For 7 precursors, its temperatures of decomposition were a mean 219 K from the published ones (42% of the absolute temperature; +162 K with its sign), or 120 K (23%; +40 K) if their carbon can become graphite, against 85 K for guessing their median. Many of the published ones are only upper bounds, and one is disputed. On the old cases, which are no test of the changes, it grew the metal in 19 of the 24 that did (RPBE in 4, and rev-vdW-DF2 in 2 if every adsorbate crowds every other), and wrongly in 3 of the 11 that didn't. It was off by 78 K (16%; +58 K) in 18 lowest reported temperatures of growth, against 47 K for guessing, and by 267 K (50%; +255 K) in 8 of decomposition, or 126 K (24%; +37 K) with graphite, against 86 K. Temperatures outside 50 to 650 °C count as those ends, and without graphite 9 of the 15 precursors didn't decompose below 650 °C. Most of the processes that grew the metal burn the ligands of Ru, Rh or Ir, and none confirms the model's growth from a chloride, or of a silicide or an aluminide. The model also missed our pass mark on published processes for Co, Cu, Ni, Pt, W and four nitrides, with no silicide or aluminide among them. They were listed beforehand, but the model was then changed after runs on closely related cycles, and a few weren't calculated. In rev-vdW-DF2 it grew the metal in 13 of 15 that did (7 if every adsorbate crowds every other, and 4 in RPBE), though two of those were only a Cu precursor's own decomposition. The count stayed at 13 until more of nitrogen's steps were added, which made it 14, but that came after these results had been seen, so the gain is no test. It grew the metal in just 2 of 12 more that had been set aside as poorer tests. It grew a conducting nitride in 2 of 10 that did, and only from 450 °C. Of 28 that gave an oxide, another nitride or nothing, it wrongly grew the conductor in 11 (4 with that crowding), and nothing in 14. With O₂ or O₃ as the only co-reactant, all 12 processes of Co, Cu, Ni and W really gave oxides, but it gave the metal in 7. It was off by a mean 122 K (23% of the absolute temperature; +89 K with its sign) in 11 lowest reported temperatures of growth, most of all on the nitrides, against 79 K for guessing their median. In 11 temperatures of decomposition, many only bounds and none on Cu or Ni, it was off by 264 K (51%; +264 K), or 135 K (26%; +84 K) with graphite, against 66 K. Those figures count as 650 °C the 2 that didn't grow below that, and the 7 that didn't decompose (1 with graphite)."], "members": [{"member": "Ru(C6H6)(chd)", "note": "None up to 923 K in RPBE. Perhaps lower in rev-vdW-DF2 and optB88-vdW. Any metal from the precursor by itself grows at this compound face's rates, though it would soon cover the face, so such growth may be false. The precursor's carbon has no sink in the model's main runs, so any that stays shuts the face, and limits the growth by assumption. A lack of deposition by the precursor alone, or a window's upper end, is therefore no sign that it's stable. In the other limit, if its carbon can also become graphite with no barrier, which may be too easy, the precursor alone first goes on depositing at 475 °C in rev-vdW-DF2. Only bare C atoms and chains become graphite, so any other fragments can jam the face, and delay that by over 100 K.", "rev-vdW-DF2": 323.0, "r²SCAN+rVV10": 848.0, "optB88-vdW": 323.0}, {"member": "Ru(CO)5", "note": "None up to 923 K in rev-vdW-DF2, r²SCAN+rVV10, optB88-vdW and RPBE. Any metal from the precursor by itself grows at this compound face's rates, though it would soon cover the face, so such growth may be false. The precursor's carbon has no sink in the model's main runs, so any that stays shuts the face, and limits the growth by assumption. A lack of deposition by the precursor alone, or a window's upper end, is therefore no sign that it's stable. In the other limit, if its carbon can also become graphite with no barrier, which may be too easy, the precursor alone first goes on depositing at 425 °C in rev-vdW-DF2. Only bare C atoms and chains become graphite, so any other fragments can jam the face, and delay that by over 100 K."}, {"member": "Ru(EtCp)2", "note": "None up to 923 K in rev-vdW-DF2, r²SCAN+rVV10, optB88-vdW and RPBE. Its outcome depends on steps whose tops weren't found. The precursor's carbon has no sink in the model's main runs, so any that stays shuts the face, and limits the growth by assumption. A lack of deposition by the precursor alone, or a window's upper end, is therefore no sign that it's stable. In the other limit, if its carbon can also become graphite with no barrier, which may be too easy, the precursor alone still stops up to 650 °C in rev-vdW-DF2. Other residues, or fragments that don't reach bare C, can still shut the face, so that is no sign of stability either."}, {"member": "Ru(Me-amd)2(CO)2", "note": "None up to 923 K in RPBE. Its outcome depends on steps whose tops weren't found. Any metal from the precursor by itself grows at this compound face's rates, though it would soon cover the face, so such growth may be false. As the precursor lands, a ligand already lets go of much of its hold on the metal, so its binding includes that, and its first barriers aren't those of the whole molecule. Whether a search finds such a form is partly chance, and can make similar precursors' binding differ by over 2 eV. The precursor's carbon has no sink in the model's main runs, so any that stays shuts the face, and limits the growth by assumption. A lack of deposition by the precursor alone, or a window's upper end, is therefore no sign that it's stable. In the other limit, if its carbon can also become graphite with no barrier, which may be too easy, the precursor alone first goes on depositing at 400 °C in rev-vdW-DF2. Only bare C atoms and chains become graphite, so any other fragments can jam the face, and delay that by over 100 K.", "rev-vdW-DF2": 523.0, "optB88-vdW": 548.0}, {"member": "Ru(acac)2(CO)2", "note": "Perhaps lower in rev-vdW-DF2, r²SCAN+rVV10, optB88-vdW and RPBE. As the precursor lands, a ligand already lets go of much of its hold on the metal, so its binding includes that, and its first barriers aren't those of the whole molecule. Whether a search finds such a form is partly chance, and can make similar precursors' binding differ by over 2 eV. The precursor's carbon has no sink in the model's main runs, so any that stays shuts the face, and limits the growth by assumption. A lack of deposition by the precursor alone, or a window's upper end, is therefore no sign that it's stable. In the other limit, if its carbon can also become graphite with no barrier, which may be too easy, the precursor alone still stops up to 650 °C in rev-vdW-DF2. Other residues, or fragments that don't reach bare C, can still shut the face, so that is no sign of stability either.", "rev-vdW-DF2": 323.0, "r²SCAN+rVV10": 323.0, "optB88-vdW": 323.0, "RPBE": 323.0}, {"member": "Ru(acac)3", "note": "Perhaps lower in rev-vdW-DF2, r²SCAN+rVV10 and optB88-vdW. The precursor's carbon has no sink in the model's main runs, so any that stays shuts the face, and limits the growth by assumption. A lack of deposition by the precursor alone, or a window's upper end, is therefore no sign that it's stable. In the other limit, if its carbon can also become graphite with no barrier, which may be too easy, the precursor alone still stops up to 650 °C in rev-vdW-DF2. Other residues, or fragments that don't reach bare C, can still shut the face, so that is no sign of stability either. Near or below the simulated amounts of O*, DFT's layers rebuild the face or react, so their saturation is unsure, and a real face may go on reacting.", "rev-vdW-DF2": 323.0, "r²SCAN+rVV10": 323.0, "optB88-vdW": 323.0, "RPBE": 348.0}, {"member": "Ru(chd)(CO)3", "note": "None up to 923 K in rev-vdW-DF2, r²SCAN+rVV10, optB88-vdW and RPBE. Any metal from the precursor by itself grows at this compound face's rates, though it would soon cover the face, so such growth may be false. The precursor's carbon has no sink in the model's main runs, so any that stays shuts the face, and limits the growth by assumption. A lack of deposition by the precursor alone, or a window's upper end, is therefore no sign that it's stable. In the other limit, if its carbon can also become graphite with no barrier, which may be too easy, the precursor alone first goes on depositing at 425 °C in rev-vdW-DF2. Only bare C atoms and chains become graphite, so any other fragments can jam the face, and delay that by over 100 K."}, {"member": "Ru(dmbd)(CO)3", "note": "None up to 923 K in RPBE. Any metal from the precursor by itself grows at this compound face's rates, though it would soon cover the face, so such growth may be false. The precursor's carbon has no sink in the model's main runs, so any that stays shuts the face, and limits the growth by assumption. A lack of deposition by the precursor alone, or a window's upper end, is therefore no sign that it's stable. In the other limit, if its carbon can also become graphite with no barrier, which may be too easy, the precursor alone first goes on depositing at 425 °C in rev-vdW-DF2. Only bare C atoms and chains become graphite, so any other fragments can jam the face, and delay that by over 100 K."}, {"member": "Ru(tmm)(CO)3", "note": "None up to 923 K in RPBE. With shared crowding, 673 K. Any metal from the precursor by itself grows at this compound face's rates, though it would soon cover the face, so such growth may be false. The precursor's carbon has no sink in the model's main runs, so any that stays shuts the face, and limits the growth by assumption. A lack of deposition by the precursor alone, or a window's upper end, is therefore no sign that it's stable. In the other limit, if its carbon can also become graphite with no barrier, which may be too easy, the precursor alone first goes on depositing at 400 °C in rev-vdW-DF2. Only bare C atoms and chains become graphite, so any other fragments can jam the face, and delay that by over 100 K.", "r²SCAN+rVV10": 698.0}, {"member": "Ru3(CO)12", "note": "None up to 923 K in rev-vdW-DF2, r²SCAN+rVV10, optB88-vdW and RPBE. Any metal from the precursor by itself grows at this compound face's rates, though it would soon cover the face, so such growth may be false. The precursor's carbon has no sink in the model's main runs, so any that stays shuts the face, and limits the growth by assumption. A lack of deposition by the precursor alone, or a window's upper end, is therefore no sign that it's stable. In the other limit, if its carbon can also become graphite with no barrier, which may be too easy, the precursor alone first goes on depositing at 425 °C in rev-vdW-DF2. Only bare C atoms and chains become graphite, so any other fragments can jam the face, and delay that by over 100 K."}, {"member": "RuCp2", "note": "None up to 923 K in RPBE. The precursor's carbon has no sink in the model's main runs, so any that stays shuts the face, and limits the growth by assumption. A lack of deposition by the precursor alone, or a window's upper end, is therefore no sign that it's stable. In the other limit, if its carbon can also become graphite with no barrier, which may be too easy, the precursor alone first goes on depositing at 525 °C in rev-vdW-DF2. Only bare C atoms and chains become graphite, so any other fragments can jam the face, and delay that by over 100 K.", "rev-vdW-DF2": 723.0, "r²SCAN+rVV10": 748.0, "optB88-vdW": 623.0}, {"member": "[RuCl2(CO)3]2", "note": "None up to 923 K in rev-vdW-DF2, r²SCAN+rVV10, optB88-vdW and RPBE. Any metal from the precursor by itself grows at this compound face's rates, though it would soon cover the face, so such growth may be false. The precursor's carbon has no sink in the model's main runs, so any that stays shuts the face, and limits the growth by assumption. A lack of deposition by the precursor alone, or a window's upper end, is therefore no sign that it's stable. In the other limit, if its carbon can also become graphite with no barrier, which may be too easy, the precursor alone first goes on depositing at 475 °C in rev-vdW-DF2. Only bare C atoms and chains become graphite, so any other fragments can jam the face, and delay that by over 100 K."}]}, {"quantity": "the lowest temperature at which the precursor by itself goes on depositing if its carbon can also become graphite with no barrier, in K", "methods_and_checks": ["Our own mean-field simulations of thermal ALD on one face of the film, every 25 °C from 50 to 650 °C, with rate constants from plane-wave DFT: rev-vdW-DF2's structures and vibrations, and each functional's single points. Doses are 10 Pa of the precursor for 2 s and 100 Pa of each co-reactant for 10 s. optB88-vdW is close kin to rev-vdW-DF2, and RPBE has no dispersion, which can give a molecule a false barrier to landing. The model has only the film's own surface and buries free carbon only where a quantity says so, so it can miss the decomposition that ends a real window. It assumes that by-products never return, so that an uphill cycle can run, that a dose of Si or B limits itself, and that just one layer of a compound film can react in a cycle, and mixes freely. It also assumes that H and a co-reactant's own species don't crowd the precursor's, though in DFT's layers they do. Many windows rest on that, so a note gives rev-vdW-DF2's value with shared crowding where it differs. Each cycle has its own list of steps, whose choice can change a carbon-bearing precursor's growth hundreds of times, and decide whether there is any. A full layer can jam, since a step's products need their whole size in it, which can give a false lack of growth. Growth can be very sensitive to those sizes: making one residue 7% smaller cut one cycle's a hundredfold, and giving fragments that differ only in H their own sizes, in place of one, moved some onsets by over 200 K, in several functionals alike. Growth counts as the film's where it's near its composition, the precursor doesn't go on depositing with its residues, and no one foreign solid stays favoured, with over one atom a nm² of its foreign elements on the face, through all the doses (in unlimited growth, the precursor's) of the last cycle, or of most of the last ones where they swing. One usually is after some dose, so a real film may be impure. Growth doesn't count as self-limited where a longer dose of the precursor, or of a co-reactant with Al or Zn, was found to raise the deposit steeply, to several layers. All four functionals put every checked deposition from a halide, a carbonyl or RuO4 too far uphill, by about half of its enthalpy's mean size, so a lack of growth, or etching, may be false even where they agree. This model missed our pass mark against published processes (70% of each outcome right, and temperatures within 50 K, better than guessing their median and 75% in order). So did an earlier version, whose cases guided its changes. It ran at its own doses, on flat faces, and is fitted to no case, but wasn't built blind to any. Growth counted, self-limited or not, at any temperature that the paper tried, unless one foreign solid stayed favoured. The figures are rev-vdW-DF2's. Its new cases are too few for a pass. Of 6 processes that grew the metal, it grew it in 3, but all of those are just old cases with one more dose. In 6 that grew an oxide or a nitride, it grew no metal, but nothing else either. For 7 precursors, its temperatures of decomposition were a mean 219 K from the published ones (42% of the absolute temperature; +162 K with its sign), or 120 K (23%; +40 K) if their carbon can become graphite, against 85 K for guessing their median. Many of the published ones are only upper bounds, and one is disputed. On the old cases, which are no test of the changes, it grew the metal in 19 of the 24 that did (RPBE in 4, and rev-vdW-DF2 in 2 if every adsorbate crowds every other), and wrongly in 3 of the 11 that didn't. It was off by 78 K (16%; +58 K) in 18 lowest reported temperatures of growth, against 47 K for guessing, and by 267 K (50%; +255 K) in 8 of decomposition, or 126 K (24%; +37 K) with graphite, against 86 K. Temperatures outside 50 to 650 °C count as those ends, and without graphite 9 of the 15 precursors didn't decompose below 650 °C. Most of the processes that grew the metal burn the ligands of Ru, Rh or Ir, and none confirms the model's growth from a chloride, or of a silicide or an aluminide. The model also missed our pass mark on published processes for Co, Cu, Ni, Pt, W and four nitrides, with no silicide or aluminide among them. They were listed beforehand, but the model was then changed after runs on closely related cycles, and a few weren't calculated. In rev-vdW-DF2 it grew the metal in 13 of 15 that did (7 if every adsorbate crowds every other, and 4 in RPBE), though two of those were only a Cu precursor's own decomposition. The count stayed at 13 until more of nitrogen's steps were added, which made it 14, but that came after these results had been seen, so the gain is no test. It grew the metal in just 2 of 12 more that had been set aside as poorer tests. It grew a conducting nitride in 2 of 10 that did, and only from 450 °C. Of 28 that gave an oxide, another nitride or nothing, it wrongly grew the conductor in 11 (4 with that crowding), and nothing in 14. With O₂ or O₃ as the only co-reactant, all 12 processes of Co, Cu, Ni and W really gave oxides, but it gave the metal in 7. It was off by a mean 122 K (23% of the absolute temperature; +89 K with its sign) in 11 lowest reported temperatures of growth, most of all on the nitrides, against 79 K for guessing their median. In 11 temperatures of decomposition, many only bounds and none on Cu or Ni, it was off by 264 K (51%; +264 K), or 135 K (26%; +84 K) with graphite, against 66 K. Those figures count as 650 °C the 2 that didn't grow below that, and the 7 that didn't decompose (1 with graphite)."], "members": [{"member": "Ru(C6H6)(chd)", "note": "No temperature can be given in r²SCAN+rVV10 and RPBE. Any metal from the precursor by itself grows at this compound face's rates, though it would soon cover the face, so such growth may be false. The precursor's carbon has no sink in the model's main runs, so any that stays shuts the face, and limits the growth by assumption. A lack of deposition by the precursor alone, or a window's upper end, is therefore no sign that it's stable. In the other limit, if its carbon can also become graphite with no barrier, which may be too easy, the precursor alone first goes on depositing at 475 °C in rev-vdW-DF2. Only bare C atoms and chains become graphite, so any other fragments can jam the face, and delay that by over 100 K.", "rev-vdW-DF2": 748.0, "optB88-vdW": 723.0}, {"member": "Ru(CO)5", "note": "Any metal from the precursor by itself grows at this compound face's rates, though it would soon cover the face, so such growth may be false. The precursor's carbon has no sink in the model's main runs, so any that stays shuts the face, and limits the growth by assumption. A lack of deposition by the precursor alone, or a window's upper end, is therefore no sign that it's stable. In the other limit, if its carbon can also become graphite with no barrier, which may be too easy, the precursor alone first goes on depositing at 425 °C in rev-vdW-DF2. Only bare C atoms and chains become graphite, so any other fragments can jam the face, and delay that by over 100 K.", "rev-vdW-DF2": 698.0, "r²SCAN+rVV10": 773.0, "optB88-vdW": 698.0, "RPBE": 798.0}, {"member": "Ru(EtCp)2", "note": "No temperature can be given in rev-vdW-DF2, r²SCAN+rVV10, optB88-vdW and RPBE. Its outcome depends on steps whose tops weren't found. The precursor's carbon has no sink in the model's main runs, so any that stays shuts the face, and limits the growth by assumption. A lack of deposition by the precursor alone, or a window's upper end, is therefore no sign that it's stable. In the other limit, if its carbon can also become graphite with no barrier, which may be too easy, the precursor alone still stops up to 650 °C in rev-vdW-DF2. Other residues, or fragments that don't reach bare C, can still shut the face, so that is no sign of stability either."}, {"member": "Ru(Me-amd)2(CO)2", "note": "No temperature can be given in RPBE. Its outcome depends on steps whose tops weren't found. Any metal from the precursor by itself grows at this compound face's rates, though it would soon cover the face, so such growth may be false. As the precursor lands, a ligand already lets go of much of its hold on the metal, so its binding includes that, and its first barriers aren't those of the whole molecule. Whether a search finds such a form is partly chance, and can make similar precursors' binding differ by over 2 eV. The precursor's carbon has no sink in the model's main runs, so any that stays shuts the face, and limits the growth by assumption. A lack of deposition by the precursor alone, or a window's upper end, is therefore no sign that it's stable. In the other limit, if its carbon can also become graphite with no barrier, which may be too easy, the precursor alone first goes on depositing at 400 °C in rev-vdW-DF2. Only bare C atoms and chains become graphite, so any other fragments can jam the face, and delay that by over 100 K.", "rev-vdW-DF2": 673.0, "r²SCAN+rVV10": 723.0, "optB88-vdW": 698.0}, {"member": "Ru(acac)2(CO)2", "note": "No temperature can be given in rev-vdW-DF2, r²SCAN+rVV10 and optB88-vdW. As the precursor lands, a ligand already lets go of much of its hold on the metal, so its binding includes that, and its first barriers aren't those of the whole molecule. Whether a search finds such a form is partly chance, and can make similar precursors' binding differ by over 2 eV. The precursor's carbon has no sink in the model's main runs, so any that stays shuts the face, and limits the growth by assumption. A lack of deposition by the precursor alone, or a window's upper end, is therefore no sign that it's stable. In the other limit, if its carbon can also become graphite with no barrier, which may be too easy, the precursor alone still stops up to 650 °C in rev-vdW-DF2. Other residues, or fragments that don't reach bare C, can still shut the face, so that is no sign of stability either.", "RPBE": 898.0}, {"member": "Ru(acac)3", "note": "No temperature can be given in rev-vdW-DF2, r²SCAN+rVV10, optB88-vdW and RPBE. With shared crowding, 923 K. The precursor's carbon has no sink in the model's main runs, so any that stays shuts the face, and limits the growth by assumption. A lack of deposition by the precursor alone, or a window's upper end, is therefore no sign that it's stable. In the other limit, if its carbon can also become graphite with no barrier, which may be too easy, the precursor alone still stops up to 650 °C in rev-vdW-DF2. Other residues, or fragments that don't reach bare C, can still shut the face, so that is no sign of stability either. Near or below the simulated amounts of O*, DFT's layers rebuild the face or react, so their saturation is unsure, and a real face may go on reacting."}, {"member": "Ru(chd)(CO)3", "note": "No temperature can be given in RPBE. Any metal from the precursor by itself grows at this compound face's rates, though it would soon cover the face, so such growth may be false. The precursor's carbon has no sink in the model's main runs, so any that stays shuts the face, and limits the growth by assumption. A lack of deposition by the precursor alone, or a window's upper end, is therefore no sign that it's stable. In the other limit, if its carbon can also become graphite with no barrier, which may be too easy, the precursor alone first goes on depositing at 425 °C in rev-vdW-DF2. Only bare C atoms and chains become graphite, so any other fragments can jam the face, and delay that by over 100 K.", "rev-vdW-DF2": 698.0, "r²SCAN+rVV10": 773.0, "optB88-vdW": 698.0}, {"member": "Ru(dmbd)(CO)3", "note": "No temperature can be given in RPBE. Any metal from the precursor by itself grows at this compound face's rates, though it would soon cover the face, so such growth may be false. The precursor's carbon has no sink in the model's main runs, so any that stays shuts the face, and limits the growth by assumption. A lack of deposition by the precursor alone, or a window's upper end, is therefore no sign that it's stable. In the other limit, if its carbon can also become graphite with no barrier, which may be too easy, the precursor alone first goes on depositing at 425 °C in rev-vdW-DF2. Only bare C atoms and chains become graphite, so any other fragments can jam the face, and delay that by over 100 K.", "rev-vdW-DF2": 698.0, "r²SCAN+rVV10": 773.0, "optB88-vdW": 698.0}, {"member": "Ru(tmm)(CO)3", "note": "With shared crowding, 698 K. Any metal from the precursor by itself grows at this compound face's rates, though it would soon cover the face, so such growth may be false. The precursor's carbon has no sink in the model's main runs, so any that stays shuts the face, and limits the growth by assumption. A lack of deposition by the precursor alone, or a window's upper end, is therefore no sign that it's stable. In the other limit, if its carbon can also become graphite with no barrier, which may be too easy, the precursor alone first goes on depositing at 400 °C in rev-vdW-DF2. Only bare C atoms and chains become graphite, so any other fragments can jam the face, and delay that by over 100 K.", "rev-vdW-DF2": 673.0, "r²SCAN+rVV10": 698.0, "optB88-vdW": 698.0, "RPBE": 823.0}, {"member": "Ru3(CO)12", "note": "Any metal from the precursor by itself grows at this compound face's rates, though it would soon cover the face, so such growth may be false. The precursor's carbon has no sink in the model's main runs, so any that stays shuts the face, and limits the growth by assumption. A lack of deposition by the precursor alone, or a window's upper end, is therefore no sign that it's stable. In the other limit, if its carbon can also become graphite with no barrier, which may be too easy, the precursor alone first goes on depositing at 425 °C in rev-vdW-DF2. Only bare C atoms and chains become graphite, so any other fragments can jam the face, and delay that by over 100 K.", "rev-vdW-DF2": 698.0, "r²SCAN+rVV10": 773.0, "optB88-vdW": 698.0, "RPBE": 798.0}, {"member": "RuCp2", "note": "No temperature can be given in RPBE. The precursor's carbon has no sink in the model's main runs, so any that stays shuts the face, and limits the growth by assumption. A lack of deposition by the precursor alone, or a window's upper end, is therefore no sign that it's stable. In the other limit, if its carbon can also become graphite with no barrier, which may be too easy, the precursor alone first goes on depositing at 525 °C in rev-vdW-DF2. Only bare C atoms and chains become graphite, so any other fragments can jam the face, and delay that by over 100 K.", "rev-vdW-DF2": 798.0, "r²SCAN+rVV10": 848.0, "optB88-vdW": 748.0}, {"member": "[RuCl2(CO)3]2", "note": "Any metal from the precursor by itself grows at this compound face's rates, though it would soon cover the face, so such growth may be false. The precursor's carbon has no sink in the model's main runs, so any that stays shuts the face, and limits the growth by assumption. A lack of deposition by the precursor alone, or a window's upper end, is therefore no sign that it's stable. In the other limit, if its carbon can also become graphite with no barrier, which may be too easy, the precursor alone first goes on depositing at 475 °C in rev-vdW-DF2. Only bare C atoms and chains become graphite, so any other fragments can jam the face, and delay that by over 100 K.", "rev-vdW-DF2": 748.0, "r²SCAN+rVV10": 798.0, "optB88-vdW": 798.0, "RPBE": 848.0}], "agreement": {"margin": 25.0, "all methods but RPBE": {"on_each_member's_sign": {"agree": 9, "disagree": 0}, "on_each_pair's_order": {"agree": 8, "disagree": 1, "too_close_to_tell": 27}}, "all methods": {"on_each_member's_sign": {"agree": 9, "disagree": 0}, "on_each_pair's_order": {"agree": 7, "disagree": 1, "too_close_to_tell": 28}}, "optB88-vdW against rev-vdW-DF2": {"on_each_member's_sign": {"agree": 9, "disagree": 0}, "on_each_pair's_order": {"agree": 12, "disagree": 1, "too_close_to_tell": 23}, "mean_difference": 2.78, "mean_absolute_difference_as_percent_of_the_mean_size": 2.7, "mean_absolute_difference_in_changes_between_members_as_percent_of_their_mean_size": 72.7}, "r²SCAN+rVV10 against rev-vdW-DF2": {"on_each_member's_sign": {"agree": 8, "disagree": 0}, "on_each_pair's_order": {"agree": 9, "disagree": 0, "too_close_to_tell": 19}, "mean_difference": 59.4, "mean_absolute_difference_as_percent_of_the_mean_size": 8.4, "mean_absolute_difference_in_changes_between_members_as_percent_of_their_mean_size": 46.0}, "RPBE against rev-vdW-DF2": {"on_each_member's_sign": {"agree": 4, "disagree": 0}, "on_each_pair's_order": {"agree": 2, "disagree": 0, "too_close_to_tell": 4}, "mean_difference": 112.0, "mean_absolute_difference_as_percent_of_the_mean_size": 16.0, "mean_absolute_difference_in_changes_between_members_as_percent_of_their_mean_size": 66.7}}}, {"quantity": "the width of the film's window of self-limited growth up to 400 °C, in K (25 for each temperature in it)", "methods_and_checks": ["Our own mean-field simulations of thermal ALD on one face of the film, every 25 °C from 50 to 650 °C, with rate constants from plane-wave DFT: rev-vdW-DF2's structures and vibrations, and each functional's single points. Doses are 10 Pa of the precursor for 2 s and 100 Pa of each co-reactant for 10 s. optB88-vdW is close kin to rev-vdW-DF2, and RPBE has no dispersion, which can give a molecule a false barrier to landing. The model has only the film's own surface and buries free carbon only where a quantity says so, so it can miss the decomposition that ends a real window. It assumes that by-products never return, so that an uphill cycle can run, that a dose of Si or B limits itself, and that just one layer of a compound film can react in a cycle, and mixes freely. It also assumes that H and a co-reactant's own species don't crowd the precursor's, though in DFT's layers they do. Many windows rest on that, so a note gives rev-vdW-DF2's value with shared crowding where it differs. Each cycle has its own list of steps, whose choice can change a carbon-bearing precursor's growth hundreds of times, and decide whether there is any. A full layer can jam, since a step's products need their whole size in it, which can give a false lack of growth. Growth can be very sensitive to those sizes: making one residue 7% smaller cut one cycle's a hundredfold, and giving fragments that differ only in H their own sizes, in place of one, moved some onsets by over 200 K, in several functionals alike. Growth counts as the film's where it's near its composition, the precursor doesn't go on depositing with its residues, and no one foreign solid stays favoured, with over one atom a nm² of its foreign elements on the face, through all the doses (in unlimited growth, the precursor's) of the last cycle, or of most of the last ones where they swing. One usually is after some dose, so a real film may be impure. Growth doesn't count as self-limited where a longer dose of the precursor, or of a co-reactant with Al or Zn, was found to raise the deposit steeply, to several layers. All four functionals put every checked deposition from a halide, a carbonyl or RuO4 too far uphill, by about half of its enthalpy's mean size, so a lack of growth, or etching, may be false even where they agree. This model missed our pass mark against published processes (70% of each outcome right, and temperatures within 50 K, better than guessing their median and 75% in order). So did an earlier version, whose cases guided its changes. It ran at its own doses, on flat faces, and is fitted to no case, but wasn't built blind to any. Growth counted, self-limited or not, at any temperature that the paper tried, unless one foreign solid stayed favoured. The figures are rev-vdW-DF2's. Its new cases are too few for a pass. Of 6 processes that grew the metal, it grew it in 3, but all of those are just old cases with one more dose. In 6 that grew an oxide or a nitride, it grew no metal, but nothing else either. For 7 precursors, its temperatures of decomposition were a mean 219 K from the published ones (42% of the absolute temperature; +162 K with its sign), or 120 K (23%; +40 K) if their carbon can become graphite, against 85 K for guessing their median. Many of the published ones are only upper bounds, and one is disputed. On the old cases, which are no test of the changes, it grew the metal in 19 of the 24 that did (RPBE in 4, and rev-vdW-DF2 in 2 if every adsorbate crowds every other), and wrongly in 3 of the 11 that didn't. It was off by 78 K (16%; +58 K) in 18 lowest reported temperatures of growth, against 47 K for guessing, and by 267 K (50%; +255 K) in 8 of decomposition, or 126 K (24%; +37 K) with graphite, against 86 K. Temperatures outside 50 to 650 °C count as those ends, and without graphite 9 of the 15 precursors didn't decompose below 650 °C. Most of the processes that grew the metal burn the ligands of Ru, Rh or Ir, and none confirms the model's growth from a chloride, or of a silicide or an aluminide. The model also missed our pass mark on published processes for Co, Cu, Ni, Pt, W and four nitrides, with no silicide or aluminide among them. They were listed beforehand, but the model was then changed after runs on closely related cycles, and a few weren't calculated. In rev-vdW-DF2 it grew the metal in 13 of 15 that did (7 if every adsorbate crowds every other, and 4 in RPBE), though two of those were only a Cu precursor's own decomposition. The count stayed at 13 until more of nitrogen's steps were added, which made it 14, but that came after these results had been seen, so the gain is no test. It grew the metal in just 2 of 12 more that had been set aside as poorer tests. It grew a conducting nitride in 2 of 10 that did, and only from 450 °C. Of 28 that gave an oxide, another nitride or nothing, it wrongly grew the conductor in 11 (4 with that crowding), and nothing in 14. With O₂ or O₃ as the only co-reactant, all 12 processes of Co, Cu, Ni and W really gave oxides, but it gave the metal in 7. It was off by a mean 122 K (23% of the absolute temperature; +89 K with its sign) in 11 lowest reported temperatures of growth, most of all on the nitrides, against 79 K for guessing their median. In 11 temperatures of decomposition, many only bounds and none on Cu or Ni, it was off by 264 K (51%; +264 K), or 135 K (26%; +84 K) with graphite, against 66 K. Those figures count as 650 °C the 2 that didn't grow below that, and the 7 that didn't decompose (1 with graphite)."], "members": [{"member": "Ru(C6H6)(chd)", "note": "Any metal from the precursor by itself grows at this compound face's rates, though it would soon cover the face, so such growth may be false. The precursor's carbon has no sink in the model's main runs, so any that stays shuts the face, and limits the growth by assumption. A lack of deposition by the precursor alone, or a window's upper end, is therefore no sign that it's stable. In the other limit, if its carbon can also become graphite with no barrier, which may be too easy, the precursor alone first goes on depositing at 475 °C in rev-vdW-DF2. Only bare C atoms and chains become graphite, so any other fragments can jam the face, and delay that by over 100 K.", "rev-vdW-DF2": 0.0, "r²SCAN+rVV10": 0.0, "optB88-vdW": 0.0, "RPBE": 0.0}, {"member": "Ru(CO)5", "note": "Any metal from the precursor by itself grows at this compound face's rates, though it would soon cover the face, so such growth may be false. The precursor's carbon has no sink in the model's main runs, so any that stays shuts the face, and limits the growth by assumption. A lack of deposition by the precursor alone, or a window's upper end, is therefore no sign that it's stable. In the other limit, if its carbon can also become graphite with no barrier, which may be too easy, the precursor alone first goes on depositing at 425 °C in rev-vdW-DF2. Only bare C atoms and chains become graphite, so any other fragments can jam the face, and delay that by over 100 K.", "rev-vdW-DF2": 0.0, "r²SCAN+rVV10": 0.0, "optB88-vdW": 0.0, "RPBE": 0.0}, {"member": "Ru(EtCp)2", "note": "Its outcome depends on steps whose tops weren't found. The precursor's carbon has no sink in the model's main runs, so any that stays shuts the face, and limits the growth by assumption. A lack of deposition by the precursor alone, or a window's upper end, is therefore no sign that it's stable. In the other limit, if its carbon can also become graphite with no barrier, which may be too easy, the precursor alone still stops up to 650 °C in rev-vdW-DF2. Other residues, or fragments that don't reach bare C, can still shut the face, so that is no sign of stability either.", "rev-vdW-DF2": 0.0, "r²SCAN+rVV10": 0.0, "optB88-vdW": 0.0, "RPBE": 0.0}, {"member": "Ru(Me-amd)2(CO)2", "note": "Its outcome depends on steps whose tops weren't found. Any metal from the precursor by itself grows at this compound face's rates, though it would soon cover the face, so such growth may be false. As the precursor lands, a ligand already lets go of much of its hold on the metal, so its binding includes that, and its first barriers aren't those of the whole molecule. Whether a search finds such a form is partly chance, and can make similar precursors' binding differ by over 2 eV. The precursor's carbon has no sink in the model's main runs, so any that stays shuts the face, and limits the growth by assumption. A lack of deposition by the precursor alone, or a window's upper end, is therefore no sign that it's stable. In the other limit, if its carbon can also become graphite with no barrier, which may be too easy, the precursor alone first goes on depositing at 400 °C in rev-vdW-DF2. Only bare C atoms and chains become graphite, so any other fragments can jam the face, and delay that by over 100 K.", "rev-vdW-DF2": 0.0, "r²SCAN+rVV10": 0.0, "optB88-vdW": 0.0, "RPBE": 0.0}, {"member": "Ru(acac)2(CO)2", "note": "As the precursor lands, a ligand already lets go of much of its hold on the metal, so its binding includes that, and its first barriers aren't those of the whole molecule. Whether a search finds such a form is partly chance, and can make similar precursors' binding differ by over 2 eV. The precursor's carbon has no sink in the model's main runs, so any that stays shuts the face, and limits the growth by assumption. A lack of deposition by the precursor alone, or a window's upper end, is therefore no sign that it's stable. In the other limit, if its carbon can also become graphite with no barrier, which may be too easy, the precursor alone still stops up to 650 °C in rev-vdW-DF2. Other residues, or fragments that don't reach bare C, can still shut the face, so that is no sign of stability either.", "rev-vdW-DF2": 0.0, "r²SCAN+rVV10": 0.0, "optB88-vdW": 0.0, "RPBE": 0.0}, {"member": "Ru(acac)3", "note": "The precursor's carbon has no sink in the model's main runs, so any that stays shuts the face, and limits the growth by assumption. A lack of deposition by the precursor alone, or a window's upper end, is therefore no sign that it's stable. In the other limit, if its carbon can also become graphite with no barrier, which may be too easy, the precursor alone still stops up to 650 °C in rev-vdW-DF2. Other residues, or fragments that don't reach bare C, can still shut the face, so that is no sign of stability either. At 325 to 375 °C in optB88-vdW the cycles don't settle, but swing, and their mean is given. Such swings need the model's uniform layer, and may not be real. In rev-vdW-DF2 at 250 and 325 to 400 °C a dose converts or removes nearly all of the main solid in the one layer within reach, so with a deeper reach it might go on. Near or below the simulated amounts of O*, DFT's layers rebuild the face or react, so their saturation is unsure, and a real face may go on reacting.", "rev-vdW-DF2": 0.0, "r²SCAN+rVV10": 0.0, "optB88-vdW": 0.0, "RPBE": 0.0}, {"member": "Ru(chd)(CO)3", "note": "Any metal from the precursor by itself grows at this compound face's rates, though it would soon cover the face, so such growth may be false. The precursor's carbon has no sink in the model's main runs, so any that stays shuts the face, and limits the growth by assumption. A lack of deposition by the precursor alone, or a window's upper end, is therefore no sign that it's stable. In the other limit, if its carbon can also become graphite with no barrier, which may be too easy, the precursor alone first goes on depositing at 425 °C in rev-vdW-DF2. Only bare C atoms and chains become graphite, so any other fragments can jam the face, and delay that by over 100 K.", "rev-vdW-DF2": 0.0, "r²SCAN+rVV10": 0.0, "optB88-vdW": 0.0, "RPBE": 0.0}, {"member": "Ru(dmbd)(CO)3", "note": "Any metal from the precursor by itself grows at this compound face's rates, though it would soon cover the face, so such growth may be false. The precursor's carbon has no sink in the model's main runs, so any that stays shuts the face, and limits the growth by assumption. A lack of deposition by the precursor alone, or a window's upper end, is therefore no sign that it's stable. In the other limit, if its carbon can also become graphite with no barrier, which may be too easy, the precursor alone first goes on depositing at 425 °C in rev-vdW-DF2. Only bare C atoms and chains become graphite, so any other fragments can jam the face, and delay that by over 100 K.", "rev-vdW-DF2": 0.0, "r²SCAN+rVV10": 0.0, "optB88-vdW": 0.0, "RPBE": 0.0}, {"member": "Ru(tmm)(CO)3", "note": "Any metal from the precursor by itself grows at this compound face's rates, though it would soon cover the face, so such growth may be false. The precursor's carbon has no sink in the model's main runs, so any that stays shuts the face, and limits the growth by assumption. A lack of deposition by the precursor alone, or a window's upper end, is therefore no sign that it's stable. In the other limit, if its carbon can also become graphite with no barrier, which may be too easy, the precursor alone first goes on depositing at 400 °C in rev-vdW-DF2. Only bare C atoms and chains become graphite, so any other fragments can jam the face, and delay that by over 100 K.", "rev-vdW-DF2": 0.0, "r²SCAN+rVV10": 0.0, "optB88-vdW": 0.0, "RPBE": 0.0}, {"member": "Ru3(CO)12", "note": "Any metal from the precursor by itself grows at this compound face's rates, though it would soon cover the face, so such growth may be false. The precursor's carbon has no sink in the model's main runs, so any that stays shuts the face, and limits the growth by assumption. A lack of deposition by the precursor alone, or a window's upper end, is therefore no sign that it's stable. In the other limit, if its carbon can also become graphite with no barrier, which may be too easy, the precursor alone first goes on depositing at 425 °C in rev-vdW-DF2. Only bare C atoms and chains become graphite, so any other fragments can jam the face, and delay that by over 100 K.", "rev-vdW-DF2": 0.0, "r²SCAN+rVV10": 0.0, "optB88-vdW": 0.0, "RPBE": 0.0}, {"member": "RuCl4", "note": "Any metal from the precursor by itself grows at this compound face's rates, though it would soon cover the face, so such growth may be false. RuCl3 (which is assumed to be as volatile as RuI3) leaves as fast as its vapour pressure in the model allows at 400 to 600 °C in rev-vdW-DF2; 350 to 600 °C in r²SCAN+rVV10; 425 to 650 °C in optB88-vdW. That rate is an upper bound, and the pressure can be several powers of ten off, so any etching, onset or end of growth there is unsure. Each functional takes free RuCl4 at its own lowest spin, with 0 unpaired electrons in rev-vdW-DF2, but 4 in r²SCAN+rVV10. On the face they all began from rev-vdW-DF2's spin, so one that favours another may bind it too weakly, by up to several tenths of an eV. In rev-vdW-DF2 at 300 to 400 °C a dose converts or removes nearly all of the main solid in the one layer within reach, so with a deeper reach it might go on.", "rev-vdW-DF2": 0.0, "r²SCAN+rVV10": 0.0, "optB88-vdW": 0.0, "RPBE": 0.0}, {"member": "RuCp2", "note": "The precursor's carbon has no sink in the model's main runs, so any that stays shuts the face, and limits the growth by assumption. A lack of deposition by the precursor alone, or a window's upper end, is therefore no sign that it's stable. In the other limit, if its carbon can also become graphite with no barrier, which may be too easy, the precursor alone first goes on depositing at 525 °C in rev-vdW-DF2. Only bare C atoms and chains become graphite, so any other fragments can jam the face, and delay that by over 100 K.", "rev-vdW-DF2": 0.0, "r²SCAN+rVV10": 0.0, "optB88-vdW": 0.0, "RPBE": 0.0}, {"member": "RuF5", "note": "AlF or AlF3 or RuF4 (which is assumed to be as volatile as RhF4) leaves as fast as its vapour pressure in the model allows at 375 to 425 °C in rev-vdW-DF2; 150 to 175, 475 to 525 and 575 °C in r²SCAN+rVV10; 150 to 175 and 400 to 425 °C in optB88-vdW. That rate is an upper bound, and the pressure can be several powers of ten off, so any etching, onset or end of growth there is unsure. In rev-vdW-DF2 at 400 °C a dose converts or removes nearly all of the main solid in the one layer within reach, so with a deeper reach it might go on. Near or below the simulated amounts of F*, DFT's layers rebuild the face or react, so their saturation is unsure, and a real face may go on reacting.", "rev-vdW-DF2": 0.0, "r²SCAN+rVV10": 0.0, "optB88-vdW": 0.0, "RPBE": 0.0}, {"member": "RuH2(PF3)4", "note": "Any metal from the precursor by itself grows at this compound face's rates, though it would soon cover the face, so such growth may be false. AlF or AlF3 leaves as fast as its vapour pressure in the model allows at 300 to 375 °C in rev-vdW-DF2; 425 to 550 °C in r²SCAN+rVV10; 275 to 375 and 425 °C in optB88-vdW. That rate is an upper bound, and the pressure can be several powers of ten off, so any etching, onset or end of growth there is unsure. In rev-vdW-DF2 at 375 to 400 °C a dose converts or removes nearly all of the main solid in the one layer within reach, so with a deeper reach it might go on.", "rev-vdW-DF2": 0.0, "r²SCAN+rVV10": 0.0, "optB88-vdW": 0.0, "RPBE": 0.0}, {"member": "RuO4", "note": "Near or below the simulated amounts of O*, DFT's layers rebuild the face or react, so their saturation is unsure, and a real face may go on reacting.", "rev-vdW-DF2": 0.0, "r²SCAN+rVV10": 0.0, "optB88-vdW": 0.0, "RPBE": 0.0}, {"member": "[RuCl2(CO)3]2", "note": "Any metal from the precursor by itself grows at this compound face's rates, though it would soon cover the face, so such growth may be false. The precursor's carbon has no sink in the model's main runs, so any that stays shuts the face, and limits the growth by assumption. A lack of deposition by the precursor alone, or a window's upper end, is therefore no sign that it's stable. In the other limit, if its carbon can also become graphite with no barrier, which may be too easy, the precursor alone first goes on depositing at 475 °C in rev-vdW-DF2. Only bare C atoms and chains become graphite, so any other fragments can jam the face, and delay that by over 100 K.", "rev-vdW-DF2": 0.0, "r²SCAN+rVV10": 0.0, "optB88-vdW": 0.0, "RPBE": 0.0}], "agreement": {"margin": 25.0, "all methods but RPBE": {"on_each_member's_sign": {"agree": 0, "disagree": 0, "too_close_to_tell": 16}, "on_each_pair's_order": {"agree": 0, "disagree": 0, "too_close_to_tell": 120}}, "all methods": {"on_each_member's_sign": {"agree": 0, "disagree": 0, "too_close_to_tell": 16}, "on_each_pair's_order": {"agree": 0, "disagree": 0, "too_close_to_tell": 120}}, "r²SCAN+rVV10 against rev-vdW-DF2": {"on_each_member's_sign": {"agree": 0, "disagree": 0, "too_close_to_tell": 16}, "on_each_pair's_order": {"agree": 0, "disagree": 0, "too_close_to_tell": 120}, "mean_difference": 0.0, "mean_absolute_difference_as_percent_of_the_mean_size": null, "mean_absolute_difference_in_changes_between_members_as_percent_of_their_mean_size": null}, "optB88-vdW against rev-vdW-DF2": {"on_each_member's_sign": {"agree": 0, "disagree": 0, "too_close_to_tell": 16}, "on_each_pair's_order": {"agree": 0, "disagree": 0, "too_close_to_tell": 120}, "mean_difference": 0.0, "mean_absolute_difference_as_percent_of_the_mean_size": null, "mean_absolute_difference_in_changes_between_members_as_percent_of_their_mean_size": null}, "RPBE against rev-vdW-DF2": {"on_each_member's_sign": {"agree": 0, "disagree": 0, "too_close_to_tell": 16}, "on_each_pair's_order": {"agree": 0, "disagree": 0, "too_close_to_tell": 120}, "mean_difference": 0.0, "mean_absolute_difference_as_percent_of_the_mean_size": null, "mean_absolute_difference_in_changes_between_members_as_percent_of_their_mean_size": null}}}]}